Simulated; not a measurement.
{"formula": "Ta3S8Br6", "space_group": "P-1", "property": "orbital make-up of the electronic states", "method": {"name": "r²SCAN+rVV10, with Löwdin's projections of the states", "program": "our DFT code", "known_error": "In our tests on 61 crystals, our DFT code and VASP agreed within 0.05 eV on a centre and 1 point on a share nine times in ten, but another choice of orbitals often changes a share by 10 to 60% of itself, and typically moves a centre by 0.1 eV, or by 0.3 for an early metal's d and 0.7 for a metal's p."}, "notes": ["Our DFT code projects the states on free atoms' orbitals, made orthogonal by Löwdin's method, and our own script averages over energy, so counts and shares are approximate.", "A shell's centre is the mean energy of the middle 80% of its filled states, over all its element's atoms, and its marks are the means around their 10% and 90% points. Its count includes its share of the bonds, so a formally empty shell has one too.", "Energies are from the valence-band top, and states are counted down to −17 eV. A shell may have gaps between its marks, so its centre is a mean and needn't be a level. Weight in a distant band can pull a mark far out, and the centre too.", "The shares of the highest filled and the lowest empty state are means over any states that are degenerate with them. Those within 0.3 eV can differ, since a flatter band nearby can outweigh that state.", "The rest of the states lies in shells that aren't named, such as most elements' outer s, or in no orbital, as between the atoms. Most metals' empty p shells aren't projected on, so their neighbours' counts and shares take in part of that weight.", "These states are calculated without spin–orbit coupling, which would split Br 4p and Ta 5d."], "caution": "The crystal's structure or ground state is in some doubt; see the notes after the results.", "values": {"filled_shells": {"Ta 5d": {"electrons_per_atom": 3.7, "centre_eV": null, "lower_mark_eV": null, "upper_mark_eV": -1.3}, "S 3p": {"electrons_per_atom": 4.2, "centre_eV": null, "lower_mark_eV": null, "upper_mark_eV": -1.6}, "Br 4p": {"electrons_per_atom": 5.3, "centre_eV": -2.36, "lower_mark_eV": -4.3, "upper_mark_eV": -1.0}}, "shares_within_0.3_eV_of_the_valence_band_top_percent": {"Ta 5d": 59, "S 3p": 35, "Br 4p": 3, "the rest": 3}, "shares_within_0.3_eV_of_the_conduction_band_bottom_percent": {"Ta 5d": 59, "S 3p": 36, "Br 4p": 2, "the rest": 3}, "shares_of_the_highest_filled_state_percent": {"Ta 5d": 61, "S 3p": 35, "Br 4p": 1, "the rest": 3}, "shares_of_the_lowest_empty_state_percent": {"Ta 5d": 56, "S 3p": 39, "Br 4p": 3, "the rest": 3}}, "structure": {"cell": {"a": 7.071, "b": 10.737, "c": 12.403, "alpha": 72.48, "beta": 79.2, "gamma": 84.37}, "sites": [["Ta", "2i", 0.0004, -0.0023, 0.1213], ["Ta", "2i", 0.001, -0.0022, 0.3723], ["Ta", "2i", 0.3764, 0.506, 0.7424], ["S", "2i", 0.0443, 0.1896, 0.444], ["S", "2i", 0.0583, 0.8057, 0.042], ["S", "2i", 0.2396, 0.0959, 0.1913], ["S", "2i", 0.2409, 0.0999, 0.7069], ["S", "2i", 0.2372, 0.8943, 0.747], ["S", "2i", 0.2457, 0.8915, 0.2575], ["S", "2i", 0.267, 0.0467, 0.4595], ["S", "2i", 0.2758, 0.9409, 0.9849], ["Br", "2i", 0.0541, 0.5888, 0.8278], ["Br", "2i", 0.2037, 0.3983, 0.6361], ["Br", "2i", 0.2993, 0.5748, 0.335], ["Br", "2i", 0.3551, 0.2954, 0.9059], ["Br", "2i", 0.4028, 0.7029, 0.5665], ["Br", "2i", 0.4712, 0.3856, 0.1471]], "relaxed_in": "r²SCAN+rVV10", "starting_structure": "a guess, made by putting other elements into another crystal's structure, and relaxing or resizing it with learned potentials"}, "ground_state": {"method": "r²SCAN+rVV10", "program": "our DFT code", "energy_above_hull_meV_per_atom": 8, "magnetic_order": "none"}, "notes_on_the_results": {"notes": ["Part of Ta 5d lies far down, among the s bands, which pull its lower mark down to −11.5 eV, and can pull its centre too, which comes out at −4.03 eV, so neither is given as a value.", "Part of S 3p lies far down, among the s bands, which pull its lower mark down to −7.3 eV, and can pull its centre too, which comes out at −4.00 eV, so neither is given as a value.", "The remaining notes are on the crystal's structure and ground state.", "In r²SCAN+rVV10, a gap as narrow as this crystal's is often half the real one, or less."]}, "run_times": {"this_property": ["Our DFT code, r²SCAN+rVV10 single point with density of states (34 atoms, 60 k-points, 240-point k-mesh for the density of states): 3.3 min on 16 vCPUs (Intel Xeon)."]}}